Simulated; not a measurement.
{"formula": "Pd2Pt3Zn", "space_group": "Fddd", "property": "Bader charges", "method": {"name": "r²SCAN, with Bader's analysis of the density", "program": "our DFT code", "known_error": "In our tests on over 100 crystals, our DFT code's and VASP's mean charges of an element differed by 0.01 e in the median, and by about 0.3 e at most, in perchlorates, where our DFT code's match a calculation with all the electrons."}, "notes": ["A Bader charge is not an oxidation state: in a salt it's usually smaller, and in an alloy it also counts how the atoms share the space.", "Our own script averages the atoms' charges, and gives any maximum of the density on a bond between two like atoms of a non-metal or metalloid to those atoms.", "Electrons between the atoms, as in an electride, count as an atom's unless the density has a maximum there.", "The values leave out spin–orbit coupling."], "caution": "The crystal's structure or ground state is in some doubt; see the notes after the results.", "values": {"mean_charges_e": {"Pd": -0.02, "Pt": -0.23, "Zn": 0.71}, "mean_basin_volumes_Å3": {"Pd": 14.6, "Pt": 16.4, "Zn": 10.5}}, "structure": {"origin_choice": 2, "cell": {"a": 5.522, "b": 7.771, "c": 16.596}, "sites": [["Pd", "16g", 0.125, 0.125, 0.456], ["Pt", "8a", 0.125, 0.125, 0.125], ["Pt", "16g", 0.125, 0.125, 0.2904], ["Zn", "8b", 0.125, 0.125, 0.625]], "relaxed_in": "r²SCAN", "starting_structure": "a guess, made by putting other elements into another crystal's structure, and relaxing or resizing it with learned potentials"}, "ground_state": {"method": "r²SCAN", "program": "our DFT code", "energy_above_hull_meV_per_atom": 0, "magnetic_order": "none"}, "notes_on_the_results": {"notes": ["The remaining notes are on the crystal's structure and ground state.", "Learned potentials relaxed some other structures of this formula and put them higher, and DFT didn't calculate them, so one may still be lower."]}, "run_times": {"this_property": ["Our DFT code, r²SCAN single point with Bader charges (12 atoms, 495 k-points): 53 s on 4 vCPUs (AMD EPYC)."]}}